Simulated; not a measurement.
{"material": "Cmce BaSiN₂(010) on Pbca ZnAs(010)", "family": "junctions of semiconductors and insulators", "design": {"substrate": "ZnAs", "film": "BaSiN2", "fit": 1}, "method": "One abrupt interface between two stoichiometric slabs in vacuum, at 0 K, with the film strained to the substrate. Indices are on the axes of each space group's standard setting. Each crystal was relaxed beforehand in r²SCAN+rVV10 in VASP. The learned potential PET-MAD ranked its faces and endings, and with D3 chose the arrangement, and but for magnetic metals and some other magnets set the film's thinning and inner displacements and each slab's far face, which DFT holds as they are. r²SCAN+rVV10 in our DFT code (PAW, 480 eV, dipole correction) relaxed up to 6 Å on each side of the interface, and the same atoms of each slab alone, for up to three pairs of endings. The values are those of the pair with the highest work of separation less the cost of its two cuts, which is the potential's less what the bare slabs gain in DFT. Band edges are those of the unstrained bulk crystals in HSE06, plus any spin–orbit shift, lined up by the atoms' potentials in each slab's middle, and followed to the interface along any field there. The spin–orbit shifts of ZnAs and BaSiN₂ are from r²SCAN in VASP.", "check_against_measurements": {"summary": "The valence offsets were compared with published measurements on 103 pairs, whatever face was measured, and the conduction offsets on 40, many of them derived from measured gaps. They were 0.91 and 0.93 eV off (root mean square). Half of the valence offsets were within 0.38 eV, but 19 missed by over 1 eV, and the worst by 3.9 eV. Sorted afterwards, those with a face that is said to be made neutral by a partly filled plane, or with a warning of a field, did no better than predicting no change, and those with a gap of over 6 eV were about 1.2 eV off. The work and the dipole are unchecked. About a fifth of the library was added after this comparison: most of its magnets, ordered alloys and semimetals, every crystal of over 24 atoms, and those with Pr, Nd or a noble gas.", "properties": {"valence offset": {"bar": "missed, with a mean error in a change of 0.92 eV, against a bar of 0.35 and 1.76 for predicting no change", "least_change_taken_as_resolved": "0.95 eV"}, "conduction offset": {"bar": "missed, with a mean error in a change of 0.70 eV, against a bar of 0.35 and 1.42 for predicting no change", "least_change_taken_as_resolved": "0.95 eV"}}}, "known_limit": "Our DFT code often warns that a k-mesh, which is shifted off Γ, lacks the crystal's symmetry. For 107 bulk crystals with that warning, the HSE06 gaps were within 0.1 eV of VASP's. Its effect on the slabs is untested.", "warnings": ["Nothing tests how far the two crystals would react in time, or whether this interface could be grown. Other faces, endings or oxygen contents can give very different values."], "caution": "Some of these results are doubtful; see the notes after them.", "substrate": {"formula": "ZnAs", "space_group": "Pbca", "lattice_lengths_A": [5.661, 7.215, 7.531], "face": "(010)", "cells_in_the_ending": 1, "outer_planes_before_relaxing": "Zn₂, As₂ at 0.3 Å, As₂ at 1.4 Å, Zn₂ at 1.7 Å", "on_the_relaxed_bare_face": "each element's outermost atom lies at a depth of 0.0 Å for As and 0.7 Å for Zn", "hse06_gap_eV": 0.91, "r2scan_rvv10_gap_without_spin_orbit_coupling_eV": 0.78, "spin_orbit_coupling_included": true, "bare_ionisation_energy_eV": 4.87, "bare_electron_affinity_eV": 3.96}, "film": {"formula": "BaSiN2", "space_group": "Cmce", "lattice_lengths_A": [5.599, 11.371, 7.574], "face": "(010)", "cells_in_the_ending": 1, "outer_planes_before_relaxing": "Ba₂, N₄ at 0.7 Å, Si₂ at 1.3 Å, Si₂ at 2.4 Å", "on_the_relaxed_bare_face": "each element's outermost atom lies at a depth of 0.0 Å for Ba, 0.6 Å for N and 1.2 Å for Si", "note": "The lattice lengths are the unstrained crystal's, and the bare levels the strained film's.", "hse06_gap_eV": 4.13, "r2scan_rvv10_gap_without_spin_orbit_coupling_eV": 3.4, "spin_orbit_coupling_included": true, "bare_ionisation_energy_eV": 2.38, "bare_electron_affinity_eV": -1.75}, "fit": "1 cell of BaSiN₂(010) on 1 of ZnAs(010), with [100] along [100], in 42.6 Å² and 120 atoms; the film is strained by +1.1% and −0.6% in the plane and −0.1% along its normal", "values": {"valence_offset_eV": 0.38, "conduction_offset_eV": 3.6, "work_of_separation_J_per_m2": 0.51, "shortest_distance_across_A": 3.42, "interface_dipole_eV": -2.12, "alignment": "staggered (type II), with the lower conduction edge in ZnAs and the higher valence edge in BaSiN₂"}, "standard_errors": {"valence_offset_eV": 0.2, "conduction_offset_eV": 0.2, "interface_dipole_eV": 0.2}, "definitions": {"valence_offset_eV": "The film's valence edge less the substrate's.", "conduction_offset_eV": "The film's conduction edge less the substrate's.", "work_of_separation_J_per_m2": "The energy to part the interface into two relaxed slabs, with the film still strained.", "shortest_distance_across_A": "The shortest distance between an atom of the substrate and one of the film.", "interface_dipole_eV": "How far joining raises the film's levels against the substrate's, from where a common vacuum level puts them.", "standard_errors": "Rough allowances for tied endings, a field in a slab, charge in r²SCAN's bands or a semimetal's gap on the k-mesh. They aren't statistical, and leave out the method's own error."}, "search": ["the learned potential PET-MAD, with D3's dispersion, relaxed 32 placings, and has a work of separation of 0.67 J/m² for this one", "ZnAs ends, before relaxing and in one cell of its face, in Zn₂, As₂ at 0.3 Å, As₂ at 1.4 Å, Zn₂ at 1.7 Å", "BaSiN₂ ends, before relaxing and in one cell of its face, in Ba₂, N₄ at 0.7 Å, Si₂ at 1.3 Å, Si₂ at 2.4 Å"], "other_endings": [], "bonding": "shortest distance across 3.42 Å (Ba–As, the film's atom first); contacts within 1.17 times their covalent radii and 0.7 Å of both atoms' shortest: Ba–As 7.0 per nm² at 3.42–3.69 Å", "structure": {"cell_A": [[5.661, 0.0, 0.0], [0.0, 7.531, 0.0], [0.0, 0.0, 60.48]], "symbols": "Zn Zn As As As As Zn Zn Zn Zn As As As As Zn Zn Zn Zn As As As As Zn Zn Zn Zn As As As As Zn Zn Zn Zn As As As As Zn Zn Zn Zn As As As As Zn Zn Zn Zn As As As As Zn Zn Ba Ba N N N N Si Si Si Si N N N N Ba Ba Ba Ba N N N N Si Si Si Si N N N N Ba Ba Ba Ba N N N N Si Si Si Si N N N N Ba Ba Ba Ba N N N N Si Si Si Si N N N N Ba Ba", "substrate_atoms": 56, "positions_from_the_learned_potential_A": [[0.41, 6.59, 7.49], [3.24, 4.71, 7.49], [2.03, 0.74, 6.81], [4.86, 3.02, 6.81], [3.62, 6.97, 8.15], [0.79, 4.32, 8.15], [5.6, 1.32, 8.44], [2.77, 2.43, 8.44], [2.65, 6.54, 10.38], [5.48, 4.75, 10.37], [0.79, 0.77, 10.68], [3.62, 3.0, 10.68], [4.88, 6.77, 11.73], [2.05, 4.53, 11.73], [3.05, 1.0, 12.03], [0.22, 2.76, 12.03], [0.22, 6.53, 13.96], [3.05, 4.77, 13.96], [2.05, 0.76, 14.27], [4.88, 3.0, 14.27], [3.61, 6.77, 15.33], [0.78, 4.53, 15.33], [5.44, 1.0, 15.64], [2.61, 2.76, 15.64], [2.61, 6.53, 17.57], [5.44, 4.77, 17.57], [0.78, 0.76, 17.87], [3.61, 3.0, 17.87], [4.88, 6.77, 18.94], [2.05, 4.53, 18.94], [3.05, 1.0, 19.24], [0.22, 2.76, 19.24], [0.22, 6.53, 21.18], [3.05, 4.77, 21.18], [2.05, 0.76, 21.48], [4.88, 3.0, 21.48], [3.61, 6.77, 22.55], [0.78, 4.53, 22.55], [5.44, 1.0, 22.85], [2.61, 2.76, 22.85], [2.61, 6.53, 24.79], [5.44, 4.77, 24.79], [0.78, 0.76, 25.09], [3.61, 3.0, 25.09], [4.87, 6.77, 26.12], [2.04, 4.53, 26.13], [3.01, 0.99, 26.42], [0.17, 2.77, 26.45], [0.14, 6.25, 28.29], [2.99, 5.08, 28.29], [2.05, 0.59, 28.68], [4.86, 3.17, 28.74], [3.67, 6.77, 29.92], [0.83, 4.57, 29.92], [5.31, 0.93, 29.41], [2.42, 2.84, 29.35], [1.87, 2.85, 53.67], [4.69, 7.35, 53.67], [1.86, 0.12, 52.97], [4.69, 2.55, 52.97], [0.45, 5.1, 52.88], [3.28, 5.1, 52.88], [1.86, 5.96, 52.41], [4.7, 4.24, 52.41], [1.87, 0.53, 51.25], [4.7, 2.14, 51.24], [3.28, 1.34, 50.69], [0.45, 1.34, 50.69], [1.86, 6.39, 50.67], [4.7, 3.81, 50.67], [1.87, 3.75, 49.95], [4.7, 6.46, 49.95], [4.7, 2.69, 48.01], [1.86, 7.5, 48.01], [4.7, 0.06, 47.3], [1.87, 2.6, 47.3], [3.28, 5.1, 47.24], [0.45, 5.09, 47.24], [4.7, 5.91, 46.7], [1.87, 4.27, 46.7], [4.7, 0.51, 45.58], [1.87, 2.15, 45.58], [0.45, 1.33, 45.04], [3.28, 1.33, 45.04], [4.7, 6.37, 44.99], [1.87, 3.82, 44.98], [4.69, 3.73, 44.27], [1.87, 6.46, 44.27], [1.87, 2.69, 42.33], [4.69, 7.5, 42.33], [1.87, 0.06, 41.62], [4.7, 2.6, 41.62], [0.45, 5.1, 41.56], [3.28, 5.09, 41.56], [1.86, 5.91, 41.02], [4.7, 4.27, 41.02], [1.87, 0.51, 39.9], [4.7, 2.15, 39.9], [3.28, 1.33, 39.36], [0.45, 1.33, 39.36], [1.87, 6.37, 39.3], [4.7, 3.82, 39.3], [1.86, 3.73, 38.59], [4.7, 6.46, 38.59], [4.7, 2.69, 36.61], [1.87, 7.51, 36.61], [4.71, 0.05, 35.95], [1.87, 2.63, 35.95], [3.29, 5.1, 35.98], [0.46, 5.1, 35.97], [4.71, 5.89, 35.38], [1.88, 4.31, 35.38], [4.71, 0.46, 34.2], [1.88, 2.2, 34.2], [0.46, 1.34, 33.74], [3.29, 1.34, 33.75], [4.7, 6.3, 33.67], [1.87, 3.89, 33.66], [4.73, 3.6, 32.8], [1.88, 6.59, 32.82]], "relaxed_positions_A": [[0.41, 6.59, 7.49], [3.24, 4.71, 7.49], [2.03, 0.74, 6.81], [4.86, 3.02, 6.81], [3.62, 6.97, 8.15], [0.79, 4.32, 8.15], [5.6, 1.32, 8.44], [2.77, 2.43, 8.44], [2.65, 6.54, 10.38], [5.48, 4.75, 10.37], [0.79, 0.77, 10.68], [3.62, 3.0, 10.68], [4.88, 6.77, 11.73], [2.05, 4.53, 11.73], [3.05, 1.0, 12.03], [0.22, 2.76, 12.03], [0.22, 6.53, 13.96], [3.05, 4.77, 13.96], [2.05, 0.76, 14.27], [4.88, 3.0, 14.27], [3.61, 6.77, 15.33], [0.78, 4.53, 15.33], [5.44, 1.0, 15.64], [2.61, 2.76, 15.64], [2.61, 6.53, 17.57], [5.44, 4.77, 17.57], [0.78, 0.76, 17.87], [3.61, 3.0, 17.87], [4.88, 6.77, 18.94], [2.05, 4.53, 18.94], [3.05, 1.0, 19.24], [0.22, 2.76, 19.24], [0.22, 6.53, 21.18], [3.05, 4.77, 21.18], [2.05, 0.76, 21.48], [4.88, 3.0, 21.48], [3.61, 6.77, 22.55], [0.78, 4.53, 22.55], [5.44, 1.0, 22.85], [2.61, 2.76, 22.85], [2.61, 6.53, 24.79], [5.44, 4.77, 24.79], [0.78, 0.76, 25.09], [3.61, 3.0, 25.09], [4.87, 6.77, 26.14], [2.04, 4.52, 26.15], [3.02, 0.99, 26.46], [0.18, 2.77, 26.48], [0.11, 6.26, 28.35], [2.96, 5.04, 28.36], [2.07, 0.57, 28.73], [4.87, 3.15, 28.77], [3.7, 6.76, 29.99], [0.85, 4.54, 29.97], [5.37, 0.94, 29.58], [2.46, 2.8, 29.51], [1.87, 2.86, 53.62], [4.7, 7.37, 53.62], [1.87, 0.13, 52.92], [4.7, 2.57, 52.92], [0.45, 5.12, 52.83], [3.28, 5.11, 52.83], [1.87, 5.98, 52.36], [4.7, 4.25, 52.36], [1.87, 0.54, 51.19], [4.7, 2.16, 51.19], [3.29, 1.35, 50.64], [0.45, 1.35, 50.64], [1.87, 6.4, 50.62], [4.7, 3.83, 50.62], [1.87, 3.76, 49.9], [4.7, 6.47, 49.9], [4.7, 2.7, 47.96], [1.87, 7.51, 47.96], [4.7, 0.07, 47.25], [1.87, 2.62, 47.25], [3.28, 5.11, 47.19], [0.45, 5.1, 47.19], [4.7, 5.93, 46.65], [1.87, 4.29, 46.65], [4.7, 0.52, 45.53], [1.87, 2.16, 45.53], [0.46, 1.34, 44.99], [3.28, 1.34, 44.99], [4.7, 6.38, 44.93], [1.87, 3.83, 44.93], [4.7, 3.74, 44.22], [1.87, 6.47, 44.22], [1.87, 2.7, 42.28], [4.7, 7.51, 42.28], [1.87, 0.07, 41.57], [4.7, 2.62, 41.56], [0.45, 5.11, 41.51], [3.28, 5.1, 41.51], [1.87, 5.93, 40.97], [4.7, 4.29, 40.97], [1.87, 0.52, 39.85], [4.7, 2.16, 39.85], [3.29, 1.34, 39.31], [0.45, 1.34, 39.31], [1.87, 6.38, 39.25], [4.7, 3.83, 39.25], [1.87, 3.74, 38.54], [4.7, 6.47, 38.54], [4.7, 2.7, 36.59], [1.87, 7.52, 36.6], [4.7, 0.06, 35.89], [1.86, 2.63, 35.89], [3.29, 5.11, 35.89], [0.46, 5.11, 35.89], [4.7, 5.91, 35.32], [1.87, 4.31, 35.32], [4.69, 0.48, 34.14], [1.86, 2.21, 34.14], [0.44, 1.36, 33.68], [3.28, 1.34, 33.71], [4.7, 6.33, 33.6], [1.88, 3.89, 33.6], [4.7, 3.64, 32.84], [1.85, 6.59, 32.87]], "largest_force_eV_per_A": 0.042}, "notes_on_the_results": {"warnings": ["Alone, the slab of BaSiN₂ has states deep in its gap, as a face that isn't fully reconstructed does. Its bare levels, the dipole and the work may therefore be far from a real surface's, and so may the line-up where the crystals hardly bond.", "In r²SCAN's narrower gaps the two crystals' bands overlap, so charge that passes between them may make the offsets too small.", "The comparison with measurements had no search of the whole zone, and took every spin–orbit shift from r²SCAN, so it doesn't test how the edges of ZnAs are found here."]}, "run_times": ["structure search with the learned potential PET-MAD and D3 (120 atoms): 246 s on 16 vCPUs (AMD EPYC).", "r²SCAN+rVV10 potentials and edges of a bulk crystal in our DFT code, 2 runs (16 atoms): 5 to 7 s each on 16 vCPUs (AMD EPYC).", "HSE06 band edges of a bulk crystal in our DFT code, 2 runs (16 atoms): 11 to 13 s each on 16 vCPUs (AMD EPYC, Intel Xeon).", "r²SCAN+rVV10 relaxation of a slab in our DFT code, 3 runs (56 to 120 atoms): 76 to 564 s each on 16 vCPUs (AMD EPYC, Intel Xeon).", "r²SCAN+rVV10 single point of a slab in our DFT code, 3 runs (56 to 120 atoms): 22 to 329 s each on 16 vCPUs (AMD EPYC).", "HSE06 band edges of ZnAs, at listed points and over the zone, in our DFT code (16 atoms): 15 s on 16 vCPUs (AMD EPYC).", "HSE06 band edges of BaSiN₂, at listed points and over the zone, in our DFT code (16 atoms): 16 s on 16 vCPUs (AMD EPYC)."]}